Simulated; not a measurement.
{"formula": "Zr4AgC3", "space_group": "P6_3/mmc", "property": "magnetic ground state among collinear orders", "method": {"name": "r²SCAN", "program": "dft", "known_error": "On metals with no moment on V to Ni or in an f shell in our tests, it told rightly whether a magnet has a net moment or is an antiferromagnet in 4 of 7, gave moments to 7 of 18 that have no magnetic order, and made weak magnets' moments several times too large. Its competing phases and elements may have used any of our builds. Put on one zero, their energies agreed within 0.13 meV per atom in nine of ten, but about one magnetic run in fifty ended in another state."}, "notes": ["The moments are spins alone, and a site's is that within a sphere whose radius is about 0.4 of its atom's shortest bond.", "A label such as Zr1 counts that element's sites, in the structure's order."], "caution": "Some of these results are doubtful; see the notes after them.", "values": {"magnetic_order": "ferromagnetic", "kind_of_order_is_decided_in_this_method": false, "net_moment_μB_per_formula_unit": 0.73, "magnetisation_T": 0.07, "site_moments_μB": {"Zr1": 0.07, "Ag": 0.08}, "spin_polarisation_at_fermi_level_percent": -48, "list_of_orders": [{"order": "parallel spins", "energy_meV_per_magnetic_atom": 0}, {"order": "no moments", "energy_meV_per_magnetic_atom": 14.8}]}, "structure": {"cell": {"a": 3.343, "c": 25.237}, "sites": [["Zr", "4e", 0, 0, 0.1565], ["Zr", "4f", "1/3", "2/3", 0.0519], ["Ag", "2c", "1/3", "2/3", 0.25], ["C", "2a", 0, 0, 0], ["C", "4f", "1/3", "2/3", 0.6104]], "relaxed_in": "r²SCAN", "starting_structure": "a guess, made by putting other elements into a structure that a learned potential had relaxed, and scaling its cell"}, "ground_state": {"method": "r²SCAN", "program": "dft", "energy_above_hull_meV_per_atom": 42}, "notes_on_the_results": {"notes": ["By their coarse meshes of k-points, the list's energies can be several meV off.", "The polarisation is averaged over about 0.1 eV, and is negative since it favours the minority spin.", "The magnetic order is undecided, since a rougher run with opposed spins, which are slight within the atomic spheres, ended near or below parallel spins and wasn't followed up. The values are for the lowest of the other states. DFT often gives a metal weak moments that the real one lacks, so this one's may not be real.", "No state is clearly lower than this one, of those found from five collinear starts. The list's distances and energies, per magnetic atom, are from rougher runs with fewer k-points, on the structure relaxed from parallel spins. With the two compared states relaxed and with the full k-points, the best other state lies 8.5 meV per magnetic atom higher. One rougher run, whose opposed spins are slight within the atomic spheres, ended 3.7 meV per magnetic atom above parallel spins, and isn't counted among the other states. So parallel spins may lead by less or not at all. The atoms that count as magnetic here are half of the Zr and all of the Ag."]}}